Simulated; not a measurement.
{"reaction": "Hf(CH3O)4 + CH3SH → Hf(CH3O)3(CH3S) + CH3OH", "what": "Protolysis in the gas: the CH3S of CH3SH takes the place of CH3O on Hf, and that leaves with its H.", "about": "One reaction of two uncharged molecules in the gas. The first is a precursor for atomic layer or chemical vapour deposition, a fragment of one or the product of its earlier exchanges, and the other a co-reactant, etchant, by-product or radical that it may meet. Such reactions run where doses overlap, and are only analogues of those on a surface. The reaction was listed by rule, so the same pair may react faster in another way, and its molecules may never have been made. Each is taken as a monomer, though some, such as BH3 and many of Al's, dimerise. Formulas show which atoms are joined, and no multiple bonds.", "method": {"program": "PySCF 2.15.1, in Gaussian basis sets with density fitting. Elements beyond Kr have scalar-relativistic core potentials, and lighter ones no relativity.", "search": "The learned potential OrbMol-v2 searched each molecule's shapes, conformers and spins. It sought the path from random guesses with the bonds half made, and by drawing the free molecules together, and followed each saddle down on both sides. Isomers of one complex are taken to interconvert freely.", "structures": "The lowest few forms of each molecule and the lowest path's saddles were relaxed in ωB97X-D3(BJ), in def2-TZVP with def2-SVP on C and H. So were that path's intermediates, and the reactants' complex and the deepest one where the potential binds them by over 34 kJ/mol, in one whole spin. That functional also gave the harmonic vibrations (by finite differences), the dipoles, the Mayer bond orders and the Hirshfeld charges, whose free atoms are spherical, spin-restricted Hartree–Fock ones.", "energies": "Single points on those structures in def2-TZVPD, with no counterpoise correction. ωB97M-V is the main method, and each molecule has the spin that is lowest in it. Open shells are unrestricted, and so is a singlet saddle, pair's complex or molecule with a partly filled d shell, where ωB97X-D3(BJ) finds that lower. Those states were tested for stability only in that functional, from which the others start. The d⁰ molecules of Cr, Ru and Os were tested too, unless a doubt says otherwise, but are taken as open shells only where all four functionals prefer that by 8 kJ/mol or more, since exact exchange favours it. Other singlet molecules are restricted and untested. r²SCAN has no exact exchange, and usually puts barriers too low. Spin–orbit coupling is left out, but for the levels of free O, OH and halogen atoms, which are from separate first-order PBE0 runs in our DFT code.", "CCSD(T)": "On restricted Hartree–Fock orbitals with a frozen core, in def2-TZVPP, plus MP2's change on going to def2-QZVPP. It isn't extrapolated to a complete basis. Transition metals' outer s and p shells, and the d shells of Ga to Br and In to I, are correlated in these valence bases with no counterpoise correction, which overbinds their saddles and complexes (by up to 26 kJ/mol, or 39%, in a few tests in MP2).", "thermal_terms": "Ideal gases at 1 bar, of rigid rotors with unscaled harmonic vibrations, each in one conformer. The entropy of modes under about 100 cm⁻¹ is damped by Grimme's formula. All the methods share these terms.", "rates": "Transition-state theory from the free reactants over each saddle, with Eckart's tunnelling. That is in series with their meeting, as hard spheres 5 Å across, and with the products' parting, by detailed balance with such a meeting (or for a single product, with its falling apart at kT/h). They're forward rates, in the limit of high pressure, with any complex in a steady state. An error of 10 kJ/mol changes one eightfold at 300 °C. The shared entropies' error can be tenfold too, and isn't in the spread."}, "known_errors": ["Against measurements on small molecules, ωB97M-V missed three of our five marks. Its reaction enthalpies are off by 7 kJ/mol on average (8%) in 27 cases with no transition metal, which passed, and by 20 (24%) in 14 with one, which missed. Its 16 rates of abstraction are off threefold on average, which passed. Its 12 other rates are off twentyfold, and their changes between like cases by 106%, which missed. The worst are its only two of transition metals: Ti(NMe2)4 with NH3 is ten million times too slow, for no known reason, and Fe(CO)4 with H2, which changes spin, 20,000 times too fast. Its 20 activation energies are off by 7 kJ/mol (42%), which missed. In that order CCSD(T), which lacks that Ti case, is off by 6%, 16%, elevenfold, eightfold and 21%. Four more cases have no calculated rate. Nearly all the rates are of silanes and germanes, and none is of Mo, W, Ru, Rh or Ir, nor of an exchange between centres, a silylation, an addition to an oxo or a transfer of O.", "In 47 random cases with a rate, most of them small, a separate search from other random starts gave one over ten times higher in 1 (2%), by 300,000 times, and over ten times lower in 2.", "DFT refines only the potential's lowest saddle for a stage, unless that fails. "], "molecules": {"Hf(CH3O)4": {"spin": "singlet", "reacting_bonds": ["Hf–O 1.93 Å, order 0.98"], "charges_e": ["Hf +0.88"], "dipole_D": 0.02, "symmetry_number": 12}, "CH3SH": {"spin": "singlet", "reacting_bonds": ["H–S 1.34 Å, order 0.98"], "dipole_D": 1.59, "symmetry_number": 1}, "Hf(CH3O)3(CH3S)": {"spin": "singlet", "reacting_bonds": ["Hf–S 2.44 Å, order 1.00"], "charges_e": ["Hf +0.77"], "dipole_D": 2.92, "symmetry_number": 1}, "CH3OH": {"spin": "singlet", "reacting_bonds": ["H–O 0.96 Å, order 0.98"], "dipole_D": 1.78, "symmetry_number": 1}}, "reaction_enthalpy_at_298_K_kJ_mol": {"ωB97M-V": 48.1, "PW6B95-D3(BJ)": 45.2, "PBE0-D3(BJ)": 40.6, "r²SCAN-D4": 45.0, "CCSD(T)": 46.0, "range": "7.5 kJ/mol, 17% of their mean size", "signs": "agree"}, "of_which_zero_point_kJ_mol": 7.7, "reaction_entropy_at_298_K_J_mol_K": 10.2, "ωB97M-V_reaction_free_energy_at_1_bar_kJ_mol": {"100 °C": 44.0, "200 °C": 42.7, "300 °C": 41.3, "400 °C": 39.8}, "paths": [{"whole_spin": "singlet", "tries": 224, "path": "The lowest found. A lower one may exist.", "stages": [{"saddle_between": "the reactants' complex and the products' complex, by descents on the potential, whose saddle is like this one", "imaginary_mode_cm-1": "960i", "enthalpy_over_the_free_reactants_at_298_K_kJ_mol": {"ωB97M-V": 16.0, "PW6B95-D3(BJ)": 17.5, "PBE0-D3(BJ)": 4.5, "r²SCAN-D4": 0.5, "range": "17.0 kJ/mol, 177% of their mean size", "signs": "too near zero to tell"}, "of_which_zero_point_kJ_mol": -0.9, "entropy_at_298_K_J_mol_K": -161.8, "parting": ["Hf–O 2.12 Å, order 0.58", "H–S 1.60 Å, order 0.57"], "forming": ["Hf–S 2.75 Å, order 0.47", "H–O 1.24 Å, order 0.37"], "charge_on_the_first_reactants_atoms_e": 0.01, "structure_Å": "Hf 0.00 0.00 0.00; C 1.03 -2.05 -2.39; H 0.24 -2.34 -3.10; H 1.44 -2.98 -1.94; H 1.84 -1.56 -2.95; O 0.53 -1.21 -1.40; C -1.86 2.69 -0.57; H -2.46 3.10 0.27; H -2.42 2.87 -1.51; H -0.90 3.23 -0.62; O -1.62 1.31 -0.39; C 2.21 2.47 0.01; H 1.75 3.48 -0.10; H 3.00 2.38 -0.76; H 2.68 2.42 1.00; O 1.25 1.47 -0.14; C 0.15 -1.52 2.87; H 0.14 -0.96 3.82; H 0.98 -2.24 2.91; H -0.79 -2.08 2.78; O 0.32 -0.64 1.79; C -2.66 -1.79 -1.55; H -2.09 -2.72 -1.66; H -3.72 -1.99 -1.76; H -2.28 -1.06 -2.27; S -2.48 -1.19 0.15; H -2.41 0.39 -0.17"}], "lowest_complexes_found": [{"what": "the products' complex", "enthalpy_over_the_free_reactants_at_298_K_kJ_mol": {"ωB97M-V": -14.0, "PW6B95-D3(BJ)": -7.8, "PBE0-D3(BJ)": -13.7, "r²SCAN-D4": -14.5, "range": "6.7 kJ/mol, 54% of their mean size", "signs": "agree"}, "entropy_at_298_K_J_mol_K": -156.9, "parting": ["Hf–O 2.32 Å, order 0.32", "H–S 3.84 Å, order 0.00"], "forming": ["Hf–S 2.49 Å, order 0.98", "H–O 0.97 Å, order 0.93"], "charge_on_the_first_reactants_atoms_e": 0.05}]}], "rates": {"°C": [100, 200, 300, 400], "log10_rate_constant_cm3_per_molecule_and_s": {"ωB97M-V": [-17.1, -16.4, -15.9, -15.6], "PW6B95-D3(BJ)": [-17.3, -16.6, -16.1, -15.7], "PBE0-D3(BJ)": [-15.5, -15.2, -14.9, -14.7], "r²SCAN-D4": [-15.3, -14.8, -14.5, -14.4], "range": [2.0, 1.8, 1.6, 1.3]}, "ωB97M-V_log10_chance_per_collision": [-7.6, -7.0, -6.6, -6.2], "ωB97M-V_limited_at_300_°C_by": "a saddle", "ωB97M-V_tunnelling_factor_at_the_highest_saddle": [1.0, 1.0, 1.0, 1.0]}, "run_times": ["search over shapes, conformers and spins, with the learned potential OrbMol-v2, 4 runs (6 to 21 atoms): 12 to 130 s each on 4 vCPUs (AMD EPYC).", "ωB97X-D3(BJ) relaxations and vibrations, and single points in four functionals, in PySCF, 2 runs (21 atoms): 1,650 to 2,064 s each on 8 vCPUs (AMD EPYC).", "ωB97X-D3(BJ) relaxations and vibrations, and single points in four functionals, in PySCF, 2 runs (6 atoms): 31 to 39 s each on 4 vCPUs (AMD EPYC).", "search for a reaction's path, with the learned potential OrbMol-v2, 2 runs (27 atoms): 1,057 to 1,171 s each on 16 vCPUs (AMD EPYC).", "ωB97X-D3(BJ) saddle search and vibrations, and single points in four functionals, in PySCF (27 atoms): 4,450 s on 16 vCPUs (AMD EPYC).", "ωB97X-D3(BJ) relaxation of a complex, its vibrations, and single points in four functionals, in PySCF (27 atoms): 3,015 s on 16 vCPUs (AMD EPYC).", "CCSD(T) in a triple-zeta basis, and MP2 in that and a quadruple-zeta one, in PySCF, 2 runs (21 atoms): 6,277 to 10,539 s each on 32 vCPUs (AMD EPYC).", "CCSD(T) in a triple-zeta basis, and MP2 in that and a quadruple-zeta one, in PySCF, 2 runs (6 atoms): 21 to 28 s each on 4 vCPUs (AMD EPYC)."]}